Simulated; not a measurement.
{"formula": "Cs2Tl12O7", "space_group": "P-3", "property": "orbital make-up of the electronic states", "method": {"name": "r²SCAN+rVV10, with Löwdin's projections of the states", "program": "our DFT code", "known_error": "In our tests on 61 crystals, our DFT code and VASP agreed within 0.05 eV on a centre and 1 point on a share nine times in ten, but another choice of orbitals often changes a share by 10 to 60% of itself, and typically moves a centre by 0.1 eV, or by 0.3 for an early metal's d and 0.7 for a metal's p."}, "notes": ["Our DFT code projects the states on free atoms' orbitals, made orthogonal by Löwdin's method, and our own script averages over energy, so counts and shares are approximate.", "A shell's centre is the mean energy of the middle 80% of its filled states, over all its element's atoms, and its marks are the means around their 10% and 90% points. Its count includes its share of the bonds, so a formally empty shell has one too.", "What a shell has below the lowest energy that is counted, as in the 2s bands of N, O and F, is left out, so its count can be short.", "Energies are from the valence-band top, and states are counted down to −12 eV, or −17 for Cs 5p and Tl 6s. A shell may have gaps between its marks, so its centre is a mean and needn't be a level. Weight in a distant band can pull a mark far out, and the centre too.", "The shares of the highest filled and the lowest empty state are means over any states that are degenerate with them. Those within 0.3 eV can differ, since a flatter band nearby can outweigh that state.", "The rest of the states lies in shells that aren't named, such as most elements' outer s, or in no orbital, as between the atoms. Most metals' empty p shells aren't projected on, so their neighbours' counts and shares take in part of that weight.", "The empty d shell of Cs isn't projected on, so the other atoms' shares take in part of that weight.", "These states are calculated without spin–orbit coupling, which would split Cs 5p and Tl 6p.", "The remaining notes are on the crystal's structure and ground state.", "The gap in r²SCAN+rVV10 is typically 20 to 30% too narrow, by our tests."], "structure": {"cell": {"a": 9.392, "c": 6.773}, "sites": [["Cs", "2d", "1/3", "2/3", 0.305], ["Tl", "6g", 0.0464, 0.232, 0.226], ["Tl", "6g", 0.1037, 0.4758, 0.7966], ["O", "1a", 0, 0, 0], ["O", "6g", 0.1292, 0.7136, -0.0012]], "relaxed_in": "r²SCAN+rVV10", "starting_structure": "a guess, made by putting other elements into another crystal's structure, and relaxing or resizing it with learned potentials"}, "values": {"filled_shells": {"Cs 5p": {"electrons_per_atom": 5.8, "centre_eV": -8.32, "lower_mark_eV": -8.5, "upper_mark_eV": -7.3}, "Tl 6s": {"electrons_per_atom": 1.6, "centre_eV": -4.11, "lower_mark_eV": -6.0, "upper_mark_eV": -0.5}, "Tl 6p": {"electrons_per_atom": 1.0, "centre_eV": -2.67, "lower_mark_eV": -6.9, "upper_mark_eV": -0.5}, "O 2p": {"electrons_per_atom": 4.9, "centre_eV": -2.12, "lower_mark_eV": -5.5, "upper_mark_eV": -0.5}}, "shares_within_0.3_eV_of_the_valence_band_top_percent": {"O 2p": 51, "Tl 6s": 29, "Tl 6p": 17, "the rest": 2}, "shares_within_0.3_eV_of_the_conduction_band_bottom_percent": {"Tl 6p": 76, "O 2p": 6, "Tl 6s": 4, "the rest": 14}, "shares_of_the_highest_filled_state_percent": {"O 2p": 42, "Tl 6s": 37, "Tl 6p": 19, "the rest": 2}, "shares_of_the_lowest_empty_state_percent": {"Tl 6p": 76, "O 2p": 3, "Tl 6s": 3, "the rest": 18}}, "ground_state": {"method": "r²SCAN+rVV10", "program": "our DFT code", "energy_above_hull_meV_per_atom": 0, "magnetic_order": "none"}, "notes_on_the_results": {"notes": ["The highest energy at which Cs 5p holds most of the states is −8.19 eV, and the next band begins 1.45 eV above that."]}, "run_times": {"this_property": ["Our DFT code, r²SCAN+rVV10 single point with density of states (21 atoms, 36 k-points, 392-point k-mesh for the density of states): 50 s on 16 vCPUs (Intel Xeon)."]}}